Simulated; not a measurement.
{"material": "P2₁/c Pb₂O₃(100) on I-42d CuAlSe₂(110)", "family": "junctions of semiconductors and insulators", "design": {"substrate": "CuAlSe2", "film": "Pb2O3", "fit": 1}, "method": "One abrupt interface between two stoichiometric slabs in vacuum, at 0 K, with the film strained to the substrate. Indices are on the axes of each space group's standard setting. Each crystal was relaxed beforehand in r²SCAN+rVV10 in VASP. The learned potential PET-MAD ranked its faces and endings, and with D3 chose the arrangement, and but for magnetic metals and some other magnets set the film's thinning and inner displacements and each slab's far face, which DFT holds as they are. r²SCAN+rVV10 in our DFT code (PAW, 480 eV, dipole correction) relaxed up to 6 Å on each side of the interface, and the same atoms of each slab alone, for up to three pairs of endings. The values are those of the pair with the highest work of separation less the cost of its two cuts, which is the potential's less what the bare slabs gain in DFT. Band edges are those of the unstrained bulk crystals in HSE06, plus any spin–orbit shift from r²SCAN in VASP, lined up by the atoms' potentials in each slab's middle, and followed to the interface along any field there.", "check_against_measurements": {"summary": "The valence offsets were compared with published measurements on 103 pairs, whatever face was measured, and the conduction offsets on 40, many of them derived from measured gaps. They were 0.91 and 0.93 eV off (root mean square). Half of the valence offsets were within 0.38 eV, but 19 missed by over 1 eV, and the worst by 3.9 eV. Sorted afterwards, those with a face that is said to be made neutral by a partly filled plane, or with a warning of a field, did no better than predicting no change, and those with a gap of over 6 eV were about 1.2 eV off. The work and the dipole are unchecked. About a fifth of the library was added after this comparison: most of its magnets, ordered alloys and semimetals, every crystal of over 24 atoms, and those with Pr, Nd or a noble gas.", "properties": {"valence offset": {"bar": "missed, with a mean error in a change of 0.92 eV, against a bar of 0.35 and 1.76 for predicting no change", "least_change_taken_as_resolved": "0.95 eV"}, "conduction offset": {"bar": "missed, with a mean error in a change of 0.70 eV, against a bar of 0.35 and 1.42 for predicting no change", "least_change_taken_as_resolved": "0.95 eV"}}}, "known_limit": "Our DFT code often warns that a k-mesh, which is shifted off Γ, lacks the crystal's symmetry. For 107 bulk crystals with that warning, the HSE06 gaps were within 0.1 eV of VASP's. Its effect on the slabs is untested.", "warnings": ["Nothing tests how far the two crystals would react in time, or whether this interface could be grown. Other faces, endings or oxygen contents can give very different values."], "caution": "Some of these results are doubtful; see the notes after them.", "substrate": {"formula": "CuAlSe2", "space_group": "I-42d", "lattice_lengths_A": [5.575, 5.575, 11.013], "face": "(110)", "cells_in_the_ending": 1, "outer_planes_before_relaxing": "CuAlSe₂, CuAlSe₂ at 2.0 Å", "on_the_relaxed_bare_face": "each element's outermost atom lies at a depth of 0.0 Å for Se, 1.0 Å for Cu and 1.1 Å for Al", "hse06_gap_eV": 2.31, "r2scan_rvv10_gap_without_spin_orbit_coupling_eV": 1.52, "spin_orbit_coupling_included": true, "bare_ionisation_energy_eV": 5.99, "bare_electron_affinity_eV": 3.68}, "film": {"formula": "Pb2O3", "space_group": "P2_1/c", "lattice_lengths_A": [7.562, 5.659, 7.824], "face": "(100)", "cells_in_the_ending": 1, "outer_planes_before_relaxing": "Pb₂O₂, O₂ at 1.4 Å, Pb₂O₂ at 2.2 Å", "on_the_relaxed_bare_face": "each element's outermost atom lies at a depth of 0.0 Å for Pb and 0.1 Å for O", "note": "The lattice lengths are the unstrained crystal's, and the bare levels the strained film's.", "hse06_gap_eV": 1.99, "r2scan_rvv10_gap_without_spin_orbit_coupling_eV": 1.41, "spin_orbit_coupling_included": true, "bare_ionisation_energy_eV": 6.07, "bare_electron_affinity_eV": 4.08}, "fit": "2 cells of Pb₂O₃(100) on 2 of CuAlSe₂(110), with [001] along [1-10], in 86.8 Å² and 256 atoms; the film is strained by +0.8% and −2.7% in the plane and +1.1% along its normal", "values": {"valence_offset_eV": -1.19, "conduction_offset_eV": -1.51, "work_of_separation_J_per_m2": 0.94, "shortest_distance_across_A": 1.74, "interface_dipole_eV": -1.11, "alignment": "staggered (type II), with the lower conduction edge in Pb₂O₃ and the higher valence edge in CuAlSe₂"}, "standard_errors": {"valence_offset_eV": 0.2, "conduction_offset_eV": 0.2, "interface_dipole_eV": 0.2}, "definitions": {"valence_offset_eV": "The film's valence edge less the substrate's.", "conduction_offset_eV": "The film's conduction edge less the substrate's.", "work_of_separation_J_per_m2": "The energy to part the interface into two relaxed slabs, with the film still strained.", "shortest_distance_across_A": "The shortest distance between an atom of the substrate and one of the film.", "interface_dipole_eV": "How far joining raises the film's levels against the substrate's, from where a common vacuum level puts them.", "standard_errors": "Rough allowances for tied endings, a field in a slab, charge in r²SCAN's bands or a semimetal's gap on the k-mesh. They aren't statistical, and leave out the method's own error."}, "search": ["the learned potential PET-MAD, with D3's dispersion, relaxed 32 placings, and has a work of separation of 1.09 J/m² for this one", "CuAlSe₂ ends, before relaxing and in one cell of its face, in CuAlSe₂, CuAlSe₂ at 2.0 Å", "Pb₂O₃ ends, before relaxing and in one cell of its face, in Pb₂O₂, O₂ at 1.4 Å, Pb₂O₂ at 2.2 Å"], "other_endings": [], "bonding": "shortest distance across 1.74 Å (O–Al, the film's atom first); contacts within 1.17 times their covalent radii and 0.7 Å of both atoms' shortest: O–Al 2.3 per nm² at 1.74–1.75 Å, O–Cu 2.3 per nm² at 1.96 Å, Pb–Se 4.6 per nm² at 2.86–3.08 Å", "structure": {"cell_A": [[4.59, 6.411, 0.0], [-8.954, 6.411, 0.0], [0.0, 0.0, 64.0]], "symbols": "Se Cu Al Se Se Cu Al Se Se Cu Al Se Se Cu Al Se Se Cu Al Se Se Cu Al Se Se Cu Al Se Se Cu Al Se Se Cu Al Se Se Cu Al Se Se Cu Al Se Se Cu Al Se Se Cu Al Se Se Cu Al Se Se Cu Al Se Se Cu Al Se Se Cu Al Se Se Cu Al Se Se Cu Al Se Se Cu Al Se Se Cu Al Se Se Cu Al Se Se Cu Al Se Se Cu Al Se Pb Pb O O O O Pb Pb O O O O Pb Pb O O O O Pb Pb Pb Pb O O O O Pb Pb O O O O Pb Pb O O O O Pb Pb Pb Pb O O O O Pb Pb O O O O Pb Pb O O O O Pb Pb Pb Pb O O O O Pb Pb O O O O Pb Pb O O O O Pb Pb Pb Pb O O O O Pb Pb O O O O Pb Pb O O O O Pb Pb Pb Pb O O O O Pb Pb O O O O Pb Pb O O O O Pb Pb Pb Pb O O O O Pb Pb O O O O Pb Pb O O O O Pb Pb Pb Pb O O O O Pb Pb O O O O Pb Pb O O O O Pb Pb", "substrate_atoms": 96, "positions_from_the_learned_potential_A": [[-5.52, 8.85, 6.79], [-3.67, 9.81, 7.79], [-5.88, 6.84, 7.83], [-1.09, 5.7, 7.18], [2.34, 5.48, 9.12], [-6.41, 9.32, 8.93], [-2.23, 6.4, 9.13], [0.11, 2.39, 9.19], [-1.07, 5.61, 11.11], [-5.56, 6.39, 11.04], [-3.24, 9.63, 11.1], [-5.5, 8.81, 11.12], [0.03, 2.41, 13.07], [-2.18, 6.41, 13.08], [2.3, 3.21, 13.08], [2.32, 5.6, 13.09], [-5.54, 8.81, 15.04], [-3.27, 9.62, 15.05], [-5.57, 6.41, 15.05], [-1.06, 5.62, 15.06], [2.33, 5.62, 17.01], [2.3, 3.21, 17.02], [-2.18, 6.41, 17.02], [0.02, 2.4, 17.03], [-1.07, 5.6, 18.98], [-5.57, 6.41, 18.99], [-3.27, 9.62, 18.99], [-5.54, 8.82, 19.0], [0.03, 2.41, 20.95], [-2.18, 6.41, 20.96], [2.3, 3.21, 20.96], [2.32, 5.6, 20.97], [-5.54, 8.81, 22.93], [-3.27, 9.62, 22.93], [-5.57, 6.41, 22.93], [-1.06, 5.62, 22.94], [2.37, 5.54, 24.81], [-6.55, 9.5, 25.07], [-2.18, 6.42, 24.93], [0.09, 2.39, 24.84], [-1.04, 5.62, 26.9], [-5.57, 6.48, 26.75], [-3.21, 9.63, 26.85], [-5.46, 8.85, 27.12], [0.13, 2.33, 28.61], [-4.34, 12.72, 28.99], [2.22, 3.44, 29.06], [2.34, 5.69, 28.52], [-3.34, 2.43, 6.79], [-1.49, 3.4, 7.79], [0.89, 6.84, 7.83], [-7.86, 5.7, 7.18], [-4.43, 5.48, 9.12], [0.36, 9.32, 8.93], [4.54, 6.4, 9.13], [-2.07, 8.8, 9.19], [-3.26, 12.02, 11.11], [1.21, 6.39, 11.04], [-1.06, 3.22, 11.1], [-3.32, 2.4, 11.12], [-2.15, 8.82, 13.07], [-0.0, 0.0, 13.08], [0.11, 9.62, 13.08], [-4.45, 5.6, 13.09], [1.23, 8.81, 15.04], [-1.09, 3.21, 15.05], [1.2, 6.41, 15.05], [-7.83, 5.62, 15.06], [-4.44, 5.62, 17.01], [-4.48, 3.21, 17.02], [-0.0, 0.0, 17.02], [-2.16, 8.81, 17.03], [-3.25, 12.01, 18.98], [1.2, 6.41, 18.99], [-1.09, 3.21, 18.99], [-3.35, 2.41, 19.0], [-2.15, 8.82, 20.95], [-0.0, 0.0, 20.96], [-4.48, 3.21, 20.96], [-4.45, 5.6, 20.97], [1.23, 8.81, 22.93], [-1.09, 3.21, 22.93], [1.2, 6.41, 22.93], [-7.83, 5.62, 22.94], [-4.43, 5.59, 24.85], [0.15, 9.57, 24.98], [-8.94, 6.41, 24.93], [-2.15, 8.81, 24.86], [-7.8, 5.62, 26.89], [1.19, 6.47, 26.64], [-1.04, 3.2, 26.79], [-3.28, 2.43, 26.93], [-1.94, 8.75, 28.62], [-2.18, 6.33, 28.95], [-4.32, 3.27, 29.01], [-4.42, 5.55, 28.59], [-2.99, 5.08, 57.21], [-0.56, 8.19, 57.21], [-1.95, 3.17, 57.1], [1.77, 5.36, 57.1], [-4.83, 3.77, 55.98], [-1.22, 6.03, 55.98], [0.81, 5.48, 55.31], [-1.53, 2.3, 55.31], [1.02, 7.73, 55.16], [0.54, 3.23, 55.15], [-2.51, 3.86, 54.04], [-1.88, 8.25, 54.02], [-2.16, 6.05, 53.94], [0.09, 9.3, 53.94], [-1.14, 1.42, 53.33], [-0.15, 5.57, 53.33], [0.41, 8.58, 51.98], [-2.95, 6.1, 51.98], [1.8, 6.79, 51.85], [-0.61, 3.67, 51.85], [-1.5, 7.14, 50.31], [-3.67, 3.85, 50.3], [-0.1, 5.35, 50.18], [-1.33, 1.42, 50.17], [-3.21, 6.14, 48.91], [0.5, 8.3, 48.91], [-2.08, 1.52, 48.19], [0.25, 4.7, 48.19], [-1.73, 3.7, 48.05], [2.2, 5.73, 48.04], [-0.81, 6.24, 47.08], [-4.75, 4.21, 47.09], [-0.47, 8.42, 46.93], [-2.8, 5.24, 46.93], [0.66, 3.8, 46.22], [1.54, 8.05, 46.22], [-2.44, 4.59, 44.95], [-1.21, 8.53, 44.95], [-1.05, 2.8, 44.81], [1.13, 6.09, 44.82], [-4.36, 3.15, 43.27], [-1.94, 6.28, 43.26], [1.64, 7.78, 43.14], [0.4, 3.84, 43.14], [-1.48, 8.57, 41.87], [-2.35, 4.32, 41.87], [-0.34, 3.95, 41.16], [1.99, 7.13, 41.16], [0.0, 6.13, 41.01], [-0.65, 1.74, 41.0], [0.92, 8.67, 40.05], [-3.02, 6.64, 40.05], [-3.33, 4.44, 39.89], [-1.06, 7.66, 39.9], [2.4, 6.22, 39.18], [-1.32, 4.07, 39.18], [-0.71, 7.01, 37.91], [-4.07, 4.54, 37.91], [0.69, 5.23, 37.78], [-1.73, 2.1, 37.78], [-2.62, 5.58, 36.24], [-0.2, 8.71, 36.23], [-1.22, 3.79, 36.11], [2.14, 6.27, 36.1], [-4.27, 4.55, 34.75], [-0.63, 6.75, 34.75], [1.39, 6.3, 34.13], [-0.9, 3.1, 34.14], [-2.85, 2.08, 33.73], [1.09, 4.13, 33.87], [-1.9, 4.62, 32.89], [-1.28, 9.1, 32.91], [-1.58, 6.89, 32.78], [-3.91, 3.69, 32.73], [-0.45, 2.34, 32.13], [0.44, 6.36, 32.1], [-3.71, 2.92, 30.6], [-2.41, 6.69, 30.87], [2.26, 7.36, 30.97], [-0.32, 4.32, 30.91], [-7.47, 8.29, 57.21], [-5.04, 11.39, 57.21], [-6.42, 6.38, 57.1], [-2.71, 8.56, 57.1], [-0.36, 0.56, 55.98], [-5.69, 9.24, 55.98], [-3.67, 8.68, 55.31], [-6.01, 5.51, 55.31], [-3.46, 10.94, 55.16], [-3.94, 6.43, 55.15], [-6.99, 7.06, 54.04], [2.6, 5.04, 54.02], [-6.64, 9.26, 53.94], [-4.39, 12.5, 53.94], [-5.62, 4.63, 53.33], [-4.63, 8.77, 53.33], [-4.07, 11.78, 51.98], [1.53, 2.9, 51.98], [-2.67, 9.99, 51.85], [-5.09, 6.87, 51.85], [-5.98, 10.34, 50.31], [-8.15, 7.06, 50.3], [-4.58, 8.56, 50.18], [-5.81, 4.62, 50.17], [1.26, 2.94, 48.91], [-3.97, 11.51, 48.91], [-6.55, 4.73, 48.19], [-4.23, 7.91, 48.19], [-6.21, 6.91, 48.05], [-2.27, 8.93, 48.04], [-5.29, 9.45, 47.08], [-0.27, 1.01, 47.09], [-4.95, 11.63, 46.93], [-7.28, 8.44, 46.93], [-3.81, 7.0, 46.22], [-2.94, 11.26, 46.22], [-6.92, 7.79, 44.95], [3.26, 5.32, 44.95], [-5.53, 6.01, 44.81], [-3.35, 9.3, 44.82], [-8.83, 6.36, 43.27], [-6.41, 9.49, 43.26], [-2.84, 10.98, 43.14], [-4.07, 7.05, 43.14], [3.0, 5.36, 41.87], [-6.83, 7.52, 41.87], [-4.82, 7.15, 41.16], [-2.49, 10.34, 41.16], [-4.48, 9.33, 41.01], [-5.13, 4.95, 41.0], [-3.56, 11.87, 40.05], [1.46, 3.43, 40.05], [-7.8, 7.64, 39.89], [-5.54, 10.87, 39.9], [-2.08, 9.43, 39.18], [-5.79, 7.27, 39.18], [-5.19, 10.22, 37.91], [0.41, 1.34, 37.91], [-3.79, 8.43, 37.78], [-6.2, 5.31, 37.78], [-7.1, 8.78, 36.24], [-4.68, 11.91, 36.23], [-5.69, 7.0, 36.11], [-2.34, 9.47, 36.1], [0.16, 1.33, 34.75], [-5.1, 9.99, 34.78], [-3.09, 9.56, 34.14], [-5.34, 6.32, 34.15], [-7.29, 5.31, 33.78], [-3.4, 7.38, 33.91], [-6.36, 7.86, 32.96], [3.16, 5.86, 32.88], [-6.04, 10.04, 32.78], [-8.37, 6.93, 32.75], [-4.92, 5.5, 32.12], [-4.03, 9.65, 32.13], [-8.14, 6.21, 30.78], [2.1, 3.48, 30.79], [-2.31, 10.76, 30.97], [-4.58, 7.38, 30.84]], "relaxed_positions_A": [[-5.52, 8.85, 6.79], [-3.67, 9.81, 7.79], [-5.88, 6.84, 7.83], [-1.09, 5.7, 7.18], [2.34, 5.48, 9.12], [-6.41, 9.32, 8.93], [-2.23, 6.4, 9.13], [0.11, 2.39, 9.19], [-1.07, 5.61, 11.11], [-5.56, 6.39, 11.04], [-3.24, 9.63, 11.1], [-5.5, 8.81, 11.12], [0.03, 2.41, 13.07], [-2.18, 6.41, 13.08], [2.3, 3.21, 13.08], [2.32, 5.6, 13.09], [-5.54, 8.81, 15.04], [-3.27, 9.62, 15.05], [-5.57, 6.41, 15.05], [-1.06, 5.62, 15.06], [2.33, 5.62, 17.01], [2.3, 3.21, 17.02], [-2.18, 6.41, 17.02], [0.02, 2.4, 17.03], [-1.07, 5.6, 18.98], [-5.57, 6.41, 18.99], [-3.27, 9.62, 18.99], [-5.54, 8.82, 19.0], [0.03, 2.41, 20.95], [-2.18, 6.41, 20.96], [2.3, 3.21, 20.96], [2.32, 5.6, 20.97], [-5.54, 8.81, 22.93], [-3.27, 9.62, 22.93], [-5.57, 6.41, 22.93], [-1.06, 5.62, 22.94], [2.37, 5.54, 24.82], [-6.56, 9.52, 25.05], [-2.18, 6.42, 24.91], [0.09, 2.39, 24.85], [-1.06, 5.6, 26.9], [-5.61, 6.47, 26.77], [-3.23, 9.61, 26.85], [-5.49, 8.85, 27.13], [0.08, 2.31, 28.66], [-4.4, 12.69, 29.04], [2.2, 3.43, 29.06], [2.26, 5.7, 28.58], [-3.34, 2.43, 6.79], [-1.49, 3.4, 7.79], [0.89, 6.84, 7.83], [-7.86, 5.7, 7.18], [-4.43, 5.48, 9.12], [0.36, 9.32, 8.93], [4.54, 6.4, 9.13], [-2.07, 8.8, 9.19], [-3.26, 12.02, 11.11], [1.21, 6.39, 11.04], [-1.06, 3.22, 11.1], [-3.32, 2.4, 11.12], [-2.15, 8.82, 13.07], [0.0, 0.0, 13.08], [0.11, 9.62, 13.08], [-4.45, 5.6, 13.09], [1.23, 8.81, 15.04], [-1.09, 3.21, 15.05], [1.2, 6.41, 15.05], [-7.83, 5.62, 15.06], [-4.44, 5.62, 17.01], [-4.48, 3.21, 17.02], [0.0, 0.0, 17.02], [-2.16, 8.81, 17.03], [-3.25, 12.01, 18.98], [1.2, 6.41, 18.99], [-1.09, 3.21, 18.99], [-3.35, 2.41, 19.0], [-2.15, 8.82, 20.95], [0.0, 0.0, 20.96], [-4.48, 3.21, 20.96], [-4.45, 5.6, 20.97], [1.23, 8.81, 22.93], [-1.09, 3.21, 22.93], [1.2, 6.41, 22.93], [-7.83, 5.62, 22.94], [-4.44, 5.61, 24.87], [0.12, 9.6, 24.94], [-8.93, 6.4, 24.93], [-2.15, 8.81, 24.87], [-7.83, 5.6, 26.94], [1.16, 6.47, 26.63], [-1.06, 3.18, 26.79], [-3.32, 2.43, 26.91], [-1.97, 8.73, 28.67], [-2.19, 6.3, 28.93], [-4.32, 3.24, 28.99], [-4.46, 5.54, 28.63], [-2.98, 5.11, 57.2], [-0.55, 8.22, 57.2], [-1.93, 3.2, 57.09], [1.78, 5.39, 57.08], [-4.82, 3.79, 55.96], [-1.2, 6.06, 55.96], [0.82, 5.51, 55.29], [-1.52, 2.33, 55.3], [1.03, 7.76, 55.14], [0.55, 3.25, 55.14], [-2.5, 3.89, 54.02], [-1.86, 8.28, 54.01], [-2.15, 6.08, 53.93], [0.1, 9.32, 53.93], [-1.13, 1.45, 53.32], [-0.14, 5.59, 53.31], [0.42, 8.6, 51.97], [-2.94, 6.13, 51.97], [1.82, 6.81, 51.83], [-0.6, 3.69, 51.84], [-1.49, 7.17, 50.29], [-3.66, 3.88, 50.28], [-0.09, 5.38, 50.16], [-1.32, 1.44, 50.16], [-3.2, 6.17, 48.89], [0.52, 8.33, 48.89], [-2.06, 1.55, 48.18], [0.26, 4.73, 48.18], [-1.72, 3.73, 48.03], [2.22, 5.76, 48.02], [-0.8, 6.27, 47.07], [-4.74, 4.24, 47.07], [-0.46, 8.45, 46.91], [-2.79, 5.26, 46.91], [0.68, 3.82, 46.2], [1.55, 8.08, 46.2], [-2.43, 4.62, 44.93], [-1.2, 8.55, 44.93], [-1.04, 2.83, 44.8], [1.14, 6.12, 44.8], [-4.34, 3.18, 43.26], [-1.92, 6.31, 43.25], [1.65, 7.8, 43.12], [0.42, 3.87, 43.12], [-1.46, 8.59, 41.86], [-2.34, 4.34, 41.86], [-0.33, 3.97, 41.14], [2.0, 7.16, 41.14], [0.01, 6.16, 40.99], [-0.64, 1.77, 40.98], [0.94, 8.69, 40.03], [-3.0, 6.67, 40.04], [-3.31, 4.47, 39.88], [-1.05, 7.69, 39.88], [2.41, 6.25, 39.16], [-1.3, 4.09, 39.16], [-0.7, 7.04, 37.89], [-4.05, 4.57, 37.9], [0.7, 5.25, 37.76], [-1.71, 2.13, 37.76], [-2.61, 5.61, 36.22], [-0.19, 8.73, 36.21], [-1.2, 3.82, 36.09], [2.15, 6.29, 36.09], [-4.25, 4.56, 34.77], [-0.63, 6.78, 34.77], [1.38, 6.32, 34.12], [-0.89, 3.12, 34.13], [-2.84, 2.09, 33.79], [1.1, 4.14, 33.95], [-1.92, 4.63, 32.91], [-1.28, 9.12, 32.9], [-1.59, 6.9, 32.77], [-3.91, 3.69, 32.71], [-0.41, 2.38, 32.16], [0.46, 6.36, 32.12], [-3.72, 2.9, 30.59], [-2.43, 6.64, 30.85], [2.27, 7.38, 30.95], [-0.31, 4.34, 30.87], [-7.46, 8.31, 57.2], [-5.03, 11.42, 57.2], [-6.41, 6.41, 57.09], [-2.7, 8.59, 57.08], [-0.34, 0.59, 55.96], [-5.68, 9.26, 55.96], [-3.65, 8.71, 55.29], [-5.99, 5.54, 55.3], [-3.45, 10.97, 55.14], [-3.93, 6.46, 55.14], [-6.98, 7.09, 54.02], [2.61, 5.07, 54.01], [-6.62, 9.28, 53.93], [-4.38, 12.53, 53.93], [-5.61, 4.65, 53.32], [-4.61, 8.8, 53.31], [-4.06, 11.81, 51.97], [1.54, 2.92, 51.97], [-2.66, 10.02, 51.83], [-5.07, 6.9, 51.84], [-5.97, 10.37, 50.29], [-8.14, 7.09, 50.28], [-4.56, 8.58, 50.16], [-5.8, 4.65, 50.16], [1.28, 2.96, 48.89], [-3.96, 11.53, 48.89], [-6.54, 4.75, 48.18], [-4.21, 7.94, 48.18], [-6.2, 6.94, 48.03], [-2.26, 8.96, 48.02], [-5.28, 9.47, 47.07], [-0.26, 1.03, 47.07], [-4.94, 11.66, 46.91], [-7.26, 8.47, 46.91], [-3.8, 7.03, 46.2], [-2.93, 11.29, 46.2], [-6.91, 7.82, 44.93], [3.28, 5.35, 44.93], [-5.51, 6.03, 44.8], [-3.34, 9.32, 44.8], [-8.82, 6.39, 43.26], [-6.4, 9.51, 43.25], [-2.83, 11.01, 43.12], [-4.06, 7.07, 43.12], [3.01, 5.39, 41.86], [-6.81, 7.55, 41.86], [-4.8, 7.18, 41.14], [-2.48, 10.36, 41.14], [-4.46, 9.36, 40.99], [-5.11, 4.97, 40.98], [-3.54, 11.9, 40.03], [1.47, 3.46, 40.04], [-7.79, 7.67, 39.88], [-5.53, 10.89, 39.88], [-2.06, 9.46, 39.16], [-5.78, 7.3, 39.16], [-5.17, 10.25, 37.89], [0.42, 1.36, 37.9], [-3.78, 8.46, 37.76], [-6.19, 5.34, 37.76], [-7.08, 8.81, 36.22], [-4.66, 11.94, 36.21], [-5.68, 7.02, 36.09], [-2.33, 9.5, 36.09], [0.16, 1.34, 34.79], [-5.1, 10.02, 34.81], [-3.1, 9.58, 34.13], [-5.33, 6.33, 34.14], [-7.29, 5.33, 33.87], [-3.41, 7.4, 33.95], [-6.37, 7.89, 33.01], [3.19, 5.86, 32.91], [-6.06, 10.05, 32.78], [-8.36, 6.94, 32.77], [-4.95, 5.51, 32.13], [-4.03, 9.7, 32.14], [-8.1, 6.26, 30.79], [2.08, 3.45, 30.8], [-2.31, 10.78, 30.93], [-4.58, 7.39, 30.81]], "largest_force_eV_per_A": 0.018}, "notes_on_the_results": {"warnings": ["In r²SCAN's narrower gaps the two crystals' bands overlap, so charge that passes between them may make the offsets too small."]}, "run_times": ["structure search with the learned potential PET-MAD and D3 (256 atoms): 536 s on 16 vCPUs (AMD EPYC).", "r²SCAN+rVV10 potentials and edges of a bulk crystal in our DFT code, 2 runs (8 to 20 atoms): 7 to 25 s each on 16 vCPUs (AMD EPYC, Intel Xeon).", "HSE06 band edges of a bulk crystal in our DFT code (8 atoms): 10 s on 16 vCPUs (AMD EPYC).", "HSE06 band edges of a bulk crystal in our DFT code (20 atoms): 13 s on 60 vCPUs (AMD EPYC).", "r²SCAN+rVV10 relaxation of a slab in our DFT code, 3 runs (96 to 256 atoms): 94 to 1,349 s each on 16 vCPUs (AMD EPYC, Intel Xeon).", "r²SCAN+rVV10 single point of a slab in our DFT code (256 atoms): 339 s on 60 vCPUs (Intel Xeon).", "r²SCAN+rVV10 single point of a slab in our DFT code, 2 runs (96 to 160 atoms): 96 to 110 s each on 16 vCPUs (AMD EPYC)."]}